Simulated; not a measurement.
{"subject": "Diffusion of the Ti interstitial along the (113) twin boundary of TiSi2 (C54)", "series": ["Interstitials diffusing along the (113) twin boundary of TiSi2 (C54), in which the moving element changes", "Diffusion of the Ti interstitial along grain boundaries of TiSi2 (C54), in which the boundary changes"], "method": "Plane-wave PAW r²SCAN, at a cutoff of 360 eV, with no spin–orbit coupling, zero-point energy, tunnelling or entropy. The periodic cell has 144 sites and one defect, 8.3 Å from its images. Its size is fixed, as are the atoms at its second boundary, 14.3 Å away. The perfect crystal's cell has 96 sites, and meshes that are about as dense. The perfect crystal's lowest form was also relaxed in r²SCAN in a cell of 384 sites. That changes its lowest energy by -0.21 eV in r²SCAN, and the segregation energies count from there. PBEsol and RPBE take r²SCAN's change. The perfect crystal's barriers are still the smaller cell's. A learned potential proposed the defect's forms and the hops between them, some of several atoms at once, within about 4.5 Å of the boundary. An optimiser of ours then relaxed on r²SCAN's forces the forms that might be lowest, and the forms and saddles of the lowest routes, aiming at 0.03 eV/Å, on 5 k-points and with a Gaussian smearing of 0.25 eV. Those runs had no spin. Hops in which atoms pass from site to site in a ring round the cell, or that take an antisite about half its width from the rest of the defect, were left out. Each relaxed hop was traced from end to end, in steps that move no atom by more than about 1 Å, so a short one may have no points but its ends and its top. No frequencies were calculated. Each energy is a single point on 28 k-points, with a search for lower electronic states, extrapolated from a smearing of 0.15 eV. There the program solves a few k-points and interpolates to the rest, and the search's trials take a coarser mesh. The other methods are such single points on r²SCAN's deciding structures, on 28 k-points, scaled to their own volume of TiSi2: PBEsol (330 eV, lengths × 0.996) and RPBE (330 eV, lengths × 1.0114). Lengths, charges and moments are r²SCAN's. A route is a chain of hops that carries the defect on without end, at least partly along the named direction, and its migration barrier is its highest point over that defect's lowest form. Forms with Ti on the other element's site, beside an extra atom of that, were sought too, and a barrier counts from one if it's lowest. Hops to them weren't sought systematically, though any that turned up count, and that atom wasn't followed away. The clean boundary has the crystal's composition, and a strongly bound defect may mean that a real one doesn't. Each migration barrier counts from the lowest state in its own cell, so where the boundary binds the mover it can have a higher one than the crystal and still carry more.", "known_errors": "In random cases without a gap, a second search, twice as hard and on another potential, changed the easiest direction's value by 0.03 eV on average (2% of the mean value), and by over 0.1 eV in 4 of 32, and the other direction's by 0.02 eV on average (1% of the mean value), and by over 0.1 eV in 3 of 32. In tests, mostly of metals' grain boundaries, a new search in a cell of about twice the area changed the easiest direction's value by 0.15 eV on average (8% of the mean value), and by over 0.1 eV in 7 of 12, and the other direction's by 0.13 eV on average (6% of the mean value), and by over 0.1 eV in 3 of 11. One ordered boundary or interface at 0 K isn't a real one, which is more disordered and has many routes. ", "lab_check": "Too few measurements could be compared to pass or fail our migration barriers in conducting compounds. The mean error of r²SCAN was 1.56 eV for 3 loosely measured activation energies of guests in films of TiN (205% of their size, with all of ours too high). Such measurements disagree widely, and a film may have open gaps between its grains.", "clean_boundary": {"method": "r²SCAN", "crystal": "C54", "disorientation_deg": 68.98, "energy_J_m2": 1.369, "excess_volume_A": 0.21, "roomiest_hole_radius_A": 2.13, "roomiest_hole_radius_in_the_bulk_A": 1.74, "repeat_in_coincidence_cells": 1, "found_by": "A search of 7,218 trials on interatomic potentials, ranked by the learned PET-MAD, varied the grains' slide, the boundary's number of atoms and its repeat, at the crystal's composition. r²SCAN relaxed the lowest candidates, and this is the lowest of those that ended soundly, or the simplest that ties with it. Another form lies within 3% of its energy."}, "doubts": ["Some of these results are doubtful; see the notes after them."], "in_the_perfect_crystal": [{"defect": "the Ti interstitial", "searched": {"PET-MAD": {"starts": 174, "forms": 8, "paths": 549}, "r²SCAN": {"forms": 6, "paths": 5, "further_tops_looked_at": 14}}, "forms": [{"form": "A", "atoms_between_sites": ["Si", "Si", "Ti"], "Ti_atom_farthest_off_a_site": {"neighbours_A": {"Si": [2.4, 2.4, 2.67, 2.67, 2.69, 2.69], "Ti": [2.5, 2.51]}, "next_atom_beyond_those_A": 3.35, "Voronoi_volume_A3": 14.2, "from_the_nearest_Ti_site_A": 2.32, "Bader_charge_e": 0.91}, "host_atoms_well_off_their_sites": 3, "over_the_lowest_form_eV": {"r²SCAN": 0.0}}, {"form": "B", "antisites": ["Ti on Si"], "atoms_between_sites": ["Si", "Si"], "Ti_atom_farthest_off_a_site": {"neighbours_A": {"Si": [2.36, 2.42, 2.47, 2.73, 2.76, 2.79, 2.93], "Ti": [2.45, 2.76, 2.81, 2.83]}, "next_atom_beyond_those_A": 3.5, "Voronoi_volume_A3": 13.5, "from_the_nearest_Ti_site_A": 2.3, "Bader_charge_e": 0.97}, "host_atoms_well_off_their_sites": 3, "over_the_lowest_form_eV": {"r²SCAN": 0.46}}, {"form": "C", "antisites": ["Ti on Si"], "atoms_between_sites": ["Si", "Si"], "Ti_atom_farthest_off_a_site": {"neighbours_A": {"Si": [2.56, 2.58, 2.66, 2.67, 2.75, 2.91, 3.05, 3.13, 3.25], "Ti": [2.57, 2.65, 2.67, 2.89, 2.89]}, "next_atom_beyond_those_A": 4.05, "Voronoi_volume_A3": 14.2, "from_the_nearest_Ti_site_A": 2.44}, "host_atoms_well_off_their_sites": 3, "over_the_lowest_form_eV": {"r²SCAN": 0.47}}, {"form": "D", "antisites": ["Ti on Si"], "atoms_between_sites": ["Si", "Si"], "Ti_atom_farthest_off_a_site": {"neighbours_A": {"Si": [2.47, 2.61, 2.63, 2.64, 2.65, 2.85, 2.86], "Ti": [2.56, 2.58, 2.61, 2.93, 2.97]}, "next_atom_beyond_those_A": 3.4, "Voronoi_volume_A3": 13.6, "from_the_nearest_Ti_site_A": 2.35}, "host_atoms_well_off_their_sites": 3, "over_the_lowest_form_eV": {"r²SCAN": 0.49}}, {"form": "E", "antisites": ["Ti on Si"], "atoms_between_sites": ["Si", "Si"], "Ti_atom_farthest_off_a_site": {"neighbours_A": {"Si": [2.37, 2.48, 2.53, 2.66, 2.74], "Ti": [2.52, 2.58, 2.72, 2.79]}, "next_atom_beyond_those_A": 3.12, "Voronoi_volume_A3": 13.7, "from_the_nearest_Ti_site_A": 2.37}, "host_atoms_well_off_their_sites": 3, "over_the_lowest_form_eV": {"r²SCAN": 0.75}}, {"form": "F", "atoms_between_sites": ["Si", "Si", "Ti"], "Ti_atom_farthest_off_a_site": {"neighbours_A": {"Si": [2.38, 2.43, 2.6, 2.67, 2.74, 2.98], "Ti": [2.42, 2.6]}, "next_atom_beyond_those_A": 3.14, "Voronoi_volume_A3": 14.7, "from_the_nearest_Ti_site_A": 2.17}, "host_atoms_well_off_their_sites": 3, "over_the_lowest_form_eV": {"r²SCAN": 1.16}}], "main_hops": [{"hop": 1, "between_forms": ["A", "B"], "atoms_that_move_A": [["Ti", 1.14], ["Si", 1.06], ["Si", 1.06]], "Ti_at_the_top": {"neighbours_A": {"Si": [2.35, 2.41, 2.52, 2.77, 2.83], "Ti": [2.44, 2.68, 2.86, 2.95]}, "next_atom_beyond_those_A": 2.99, "Voronoi_volume_A3": 13.8}, "top_over_its_two_ends_eV": {"r²SCAN": [0.53, 0.06]}, "top_over_the_lowest_form_eV": {"r²SCAN": 0.53}}, {"hop": 2, "between_forms": ["E", "C"], "atoms_that_move_A": [["Si", 1.26], ["Si", 1.23], ["Si", 0.93]], "Si_at_the_top": {"neighbours_A": {"Si": [2.24, 2.28, 2.4, 2.69], "Ti": [2.44, 2.54, 2.61, 2.71]}, "next_atom_beyond_those_A": 2.96, "Voronoi_volume_A3": 12.9, "Bader_charge_e": -0.86}, "top_over_its_two_ends_eV": {"r²SCAN": [0.09, 0.37]}, "top_over_the_lowest_form_eV": {"r²SCAN": 0.84}}, {"hop": 3, "between_forms": ["B", "C"], "atoms_that_move_A": [["Si", 1.98], ["Si", 1.62], ["Si", 1.29], ["Si", 0.99], ["Ti", 0.95]], "Si_at_the_top": {"neighbours_A": {"Si": [2.21, 2.24, 2.29, 2.32], "Ti": [2.52, 2.55, 2.59, 2.83]}, "next_atom_beyond_those_A": 3.37, "Voronoi_volume_A3": 12.3, "Bader_charge_e": -0.99}, "top_over_its_two_ends_eV": {"r²SCAN": [0.58, 0.57]}, "top_over_the_lowest_form_eV": {"r²SCAN": 1.04}}, {"hop": 4, "between_forms": ["A", "E"], "atoms_that_move_A": [["Si", 1.9], ["Ti", 1.16], ["Si", 1.13], ["Si", 1.01]], "Si_at_the_top": {"neighbours_A": {"Si": [2.24, 2.33, 2.58], "Ti": [2.42, 2.42, 2.54, 2.78]}, "next_atom_beyond_those_A": 2.95, "Voronoi_volume_A3": 13.3}, "top_over_its_two_ends_eV": {"r²SCAN": [1.08, 0.33]}, "top_over_the_lowest_form_eV": {"r²SCAN": 1.08}}], "lowest_route_in_any_direction": {"hops_in_a_repeat": 8, "repeat_A": 4.88, "highest_hop": 4, "migration_barrier_eV": {"r²SCAN": 1.08, "PBEsol": 1.09, "RPBE": 0.95}}}], "at_the_boundary": [{"defect": "the Ti interstitial", "searched": {"PET-MAD": {"starts": 360, "forms": 147, "paths": 961}, "r²SCAN": {"forms": 19, "paths": 13, "further_tops_looked_at": 41}}, "forms": [{"form": "A", "atoms_between_sites": ["Si", "Si", "Si", "Ti"], "Ti_atom_farthest_off_a_site": {"height_A": 0.65, "neighbours_A": {"Si": [2.48, 2.57, 2.61, 2.62, 2.78, 2.88, 2.88], "Ti": [2.67, 2.76, 2.94]}, "next_atom_beyond_those_A": 3.22, "Voronoi_volume_A3": 15.3, "from_the_nearest_Ti_site_A": 2.35, "Bader_charge_e": 1.13}, "host_atoms_well_off_their_sites": 3, "over_the_lowest_form_eV": {"r²SCAN": 0.0}}, {"form": "B", "atoms_between_sites": ["Si", "Si", "Si", "Ti"], "Ti_atom_farthest_off_a_site": {"height_A": 0.68, "neighbours_A": {"Si": [2.47, 2.56, 2.61, 2.62, 2.67, 2.8, 2.86], "Ti": [2.7, 2.76, 2.96]}, "next_atom_beyond_those_A": 3.17, "Voronoi_volume_A3": 15.0, "from_the_nearest_Ti_site_A": 2.44, "Bader_charge_e": 1.14}, "host_atoms_well_off_their_sites": 4, "over_the_lowest_form_eV": {"r²SCAN": 0.15}}, {"form": "C", "atoms_between_sites": ["Si", "Si", "Si", "Si", "Ti"], "Ti_atom_farthest_off_a_site": {"height_A": 0.67, "neighbours_A": {"Si": [2.46, 2.47, 2.55, 2.67, 2.72, 2.78], "Ti": [2.73, 3.04]}, "next_atom_beyond_those_A": 3.16, "Voronoi_volume_A3": 15.7, "from_the_nearest_Ti_site_A": 2.64, "Bader_charge_e": 1.15}, "host_atoms_well_off_their_sites": 5, "over_the_lowest_form_eV": {"r²SCAN": 0.16}}, {"form": "D", "antisites": ["Ti on Si"], "atoms_between_sites": ["Si"], "Ti_atom_farthest_off_a_site": {"height_A": 0.78, "neighbours_A": {"Si": [2.63, 2.68, 2.71, 2.72, 2.73, 2.82, 2.88, 2.98], "Ti": [2.82, 2.83, 2.88, 3.06, 3.1]}, "next_atom_beyond_those_A": 3.69, "Voronoi_volume_A3": 15.7, "from_the_nearest_Ti_site_A": 2.6, "Bader_charge_e": 1.15}, "host_atoms_well_off_their_sites": 2, "over_the_lowest_form_eV": {"r²SCAN": 0.26}}, {"form": "E", "antisites": ["Ti on Si"], "atoms_between_sites": ["Si"], "Ti_atom_farthest_off_a_site": {"height_A": 0.81, "neighbours_A": {"Si": [2.62, 2.7, 2.73, 2.75, 2.76, 2.82, 2.93, 2.94], "Ti": [2.81, 2.83, 2.9, 3.02, 3.06]}, "next_atom_beyond_those_A": 3.55, "Voronoi_volume_A3": 15.7, "from_the_nearest_Ti_site_A": 2.61, "Bader_charge_e": 1.15}, "host_atoms_well_off_their_sites": 2, "over_the_lowest_form_eV": {"r²SCAN": 0.29}}, {"form": "F", "antisites": ["Ti on Si"], "atoms_between_sites": ["Si", "Si", "Si", "Si"], "Ti_atom_farthest_off_a_site": {"height_A": 0.76, "neighbours_A": {"Si": [2.52, 2.57, 2.63, 2.66, 2.71, 2.73, 2.88, 3.08], "Ti": [2.8, 2.81, 2.95, 3.07, 3.12]}, "next_atom_beyond_those_A": 3.56, "Voronoi_volume_A3": 15.1, "from_the_nearest_Ti_site_A": 2.59, "Bader_charge_e": 1.14}, "host_atoms_well_off_their_sites": 5, "over_the_lowest_form_eV": {"r²SCAN": 0.4}}, {"form": "G", "atoms_between_sites": ["Si", "Si", "Si", "Si", "Ti"], "Ti_atom_farthest_off_a_site": {"height_A": 0.67, "neighbours_A": {"Si": [2.48, 2.51, 2.54, 2.58, 2.67, 2.93], "Ti": [2.74, 3.02, 3.04]}, "next_atom_beyond_those_A": 3.23, "Voronoi_volume_A3": 15.6, "from_the_nearest_Ti_site_A": 2.61, "Bader_charge_e": 1.13}, "host_atoms_well_off_their_sites": 4, "over_the_lowest_form_eV": {"r²SCAN": 0.62}}, {"form": "H", "antisites": ["Ti on Si"], "atoms_between_sites": ["Si", "Si", "Si", "Si"], "Ti_atom_farthest_off_a_site": {"height_A": 0.99, "neighbours_A": {"Si": [2.48, 2.58, 2.63, 2.67, 2.68, 2.75], "Ti": [2.62, 2.87, 3.0, 3.01, 3.13]}, "next_atom_beyond_those_A": 3.33, "Voronoi_volume_A3": 15.4, "from_the_nearest_Ti_site_A": 2.5, "Bader_charge_e": 1.09}, "host_atoms_well_off_their_sites": 3, "over_the_lowest_form_eV": {"r²SCAN": 0.76}}, {"form": "I", "atoms_between_sites": ["Si", "Si", "Si", "Ti"], "Ti_atom_farthest_off_a_site": {"height_A": 0.33, "neighbours_A": {"Si": [2.46, 2.48, 2.57, 2.74, 2.75, 2.76, 2.87], "Ti": [2.59, 2.76]}, "next_atom_beyond_those_A": 3.25, "Voronoi_volume_A3": 15.2, "from_the_nearest_Ti_site_A": 2.26, "Bader_charge_e": 1.05}, "host_atoms_well_off_their_sites": 4, "over_the_lowest_form_eV": {"r²SCAN": 0.9}}, {"form": "J", "atoms_between_sites": ["Si", "Si", "Si", "Si", "Ti"], "Ti_atom_farthest_off_a_site": {"height_A": 0.37, "neighbours_A": {"Si": [2.48, 2.49, 2.58, 2.7, 2.71, 2.75, 2.8, 2.87], "Ti": [2.6, 2.82]}, "next_atom_beyond_those_A": 3.21, "Voronoi_volume_A3": 14.8, "from_the_nearest_Ti_site_A": 2.21, "Bader_charge_e": 1.1}, "host_atoms_well_off_their_sites": 5, "over_the_lowest_form_eV": {"r²SCAN": 0.95}}, {"form": "K", "atoms_between_sites": ["Si", "Si", "Si", "Si", "Si", "Ti"], "Ti_atom_farthest_off_a_site": {"height_A": 0.56, "neighbours_A": {"Si": [2.46, 2.54, 2.59, 2.6, 2.67, 2.88, 2.98], "Ti": [2.71, 2.74]}, "next_atom_beyond_those_A": 3.28, "Voronoi_volume_A3": 15.8, "from_the_nearest_Ti_site_A": 2.38, "Bader_charge_e": 1.12}, "host_atoms_well_off_their_sites": 3, "over_the_lowest_form_eV": {"r²SCAN": 1.03}}, {"form": "L", "atoms_between_sites": ["Si", "Si", "Si", "Ti"], "Ti_atom_farthest_off_a_site": {"height_A": 1.28, "neighbours_A": {"Si": [2.42, 2.43, 2.47, 2.51, 2.84], "Ti": [2.6, 2.71, 2.75]}, "next_atom_beyond_those_A": 3.09, "Voronoi_volume_A3": 14.6, "from_the_nearest_Ti_site_A": 2.5, "Bader_charge_e": 0.93}, "host_atoms_well_off_their_sites": 3, "over_the_lowest_form_eV": {"r²SCAN": 1.4}}, {"form": "M", "atoms_between_sites": ["Si", "Si", "Ti"], "Ti_atom_farthest_off_a_site": {"height_A": 0.78, "neighbours_A": {"Si": [2.39, 2.43, 2.49, 2.52, 2.58, 2.81, 2.84], "Ti": [2.53, 2.72, 3.01]}, "next_atom_beyond_those_A": 3.14, "Voronoi_volume_A3": 13.5, "from_the_nearest_Ti_site_A": 2.22, "Bader_charge_e": 1.0}, "host_atoms_well_off_their_sites": 2, "over_the_lowest_form_eV": {"r²SCAN": 1.53}}, {"form": "N", "atoms_between_sites": ["Si", "Ti"], "Ti_atom_farthest_off_a_site": {"height_A": 1.04, "neighbours_A": {"Si": [2.42, 2.54, 2.59, 2.71, 2.75, 2.85], "Ti": [2.54, 2.58, 2.67, 3.09]}, "next_atom_beyond_those_A": 3.19, "Voronoi_volume_A3": 14.3, "from_the_nearest_Ti_site_A": 2.34, "Bader_charge_e": 0.85}, "host_atoms_well_off_their_sites": 2, "over_the_lowest_form_eV": {"r²SCAN": 1.94}}, {"form": "O", "atoms_between_sites": ["Si", "Si", "Ti"], "Ti_atom_farthest_off_a_site": {"height_A": 0.5, "neighbours_A": {"Si": [2.35, 2.38, 2.41, 2.47, 2.5, 2.86], "Ti": [2.58, 2.83, 2.89, 2.94]}, "next_atom_beyond_those_A": 3.5, "Voronoi_volume_A3": 13.9, "from_the_nearest_Ti_site_A": 2.33, "Bader_charge_e": 0.95, "moment_muB": 0.18}, "host_atoms_well_off_their_sites": 3, "over_the_lowest_form_eV": {"r²SCAN": 2.14}}, {"form": "P", "atoms_between_sites": ["Si", "Si", "Ti", "Ti"], "Ti_atom_farthest_off_a_site": {"height_A": 0.9, "neighbours_A": {"Si": [2.45, 2.51, 2.55, 2.63, 2.72, 2.76, 2.92, 3.03], "Ti": [2.88, 2.98]}, "next_atom_beyond_those_A": 3.14, "Voronoi_volume_A3": 15.6, "from_the_nearest_Ti_site_A": 1.77, "Bader_charge_e": 1.17, "moment_muB": -0.01}, "host_atoms_well_off_their_sites": 3, "over_the_lowest_form_eV": {"r²SCAN": 2.41}}], "main_hops": [{"hop": 1, "between_forms": ["G", "I"], "atoms_that_move_A": [["Si", 1.86], ["Si", 1.67], ["Ti", 1.35], ["Si", 1.28]], "Si_at_the_top": {"height_A": 0.75, "neighbours_A": {"Si": [2.2, 2.25, 2.32], "Ti": [2.43, 2.46, 2.59, 2.76]}, "next_atom_beyond_those_A": 3.27, "Voronoi_volume_A3": 13.7}, "top_over_its_two_ends_eV": {"r²SCAN": [0.81, 0.53]}, "top_over_the_lowest_form_eV": {"r²SCAN": 1.43}}, {"hop": 2, "between_forms": ["E", "K"], "atoms_that_move_A": [["Si", 2.3], ["Si", 2.11], ["Si", 1.62], ["Ti", 1.13], ["Si", 1.13], ["Si", 0.95], ["Si", 0.88]], "Si_at_the_top": {"height_A": 1.91, "neighbours_A": {"Si": [2.38, 2.43, 2.49, 2.68, 2.82], "Ti": [2.47, 2.58, 2.89]}, "next_atom_beyond_those_A": 3.03, "Voronoi_volume_A3": 14.6, "Bader_charge_e": -0.5}, "top_over_its_two_ends_eV": {"r²SCAN": [1.27, 0.54]}, "top_over_the_lowest_form_eV": {"r²SCAN": 1.56}}, {"hop": 3, "between_forms": ["B", "J"], "atoms_that_move_A": [["Si", 2.44], ["Si", 2.02], ["Ti", 1.82], ["Si", 1.66], ["Si", 1.43], ["Si", 1.09]], "Si_at_the_top": {"height_A": 0.27, "neighbours_A": {"Ti": [2.28, 2.34, 2.59, 2.63], "Si": [2.45, 2.68, 2.7, 2.77]}, "next_atom_beyond_those_A": 2.99, "Voronoi_volume_A3": 13.8, "Bader_charge_e": -0.74}, "top_over_its_two_ends_eV": {"r²SCAN": [1.55, 0.75]}, "top_over_the_lowest_form_eV": {"r²SCAN": 1.7}}, {"hop": 4, "between_forms": ["C", "K"], "atoms_that_move_A": [["Si", 2.13], ["Ti", 1.84], ["Si", 1.26], ["Si", 1.09]], "Si_at_the_top": {"height_A": 0.25, "neighbours_A": {"Si": [2.38, 2.45, 2.63, 2.8, 2.94], "Ti": [2.38, 2.55, 2.66, 2.85]}, "next_atom_beyond_those_A": 3.13, "Voronoi_volume_A3": 14.8, "Bader_charge_e": -0.56}, "top_over_its_two_ends_eV": {"r²SCAN": [1.65, 0.78]}, "top_over_the_lowest_form_eV": {"r²SCAN": 1.81}}, {"hop": 5, "between_forms": ["M", "P"], "atoms_that_move_A": [["Ti", 1.68], ["Si", 1.0], ["Si", 0.89], ["Si", 0.84]], "Ti_at_the_top": {"height_A": 1.0, "neighbours_A": {"Si": [2.4, 2.52, 2.59, 2.71, 2.74], "Ti": [2.84, 2.85, 3.07]}, "next_atom_beyond_those_A": 3.08, "Voronoi_volume_A3": 16.7, "Bader_charge_e": 1.05, "moment_muB": 0.28}, "top": "A saddle that converged only to 0.24 eV/Å.", "top_over_its_two_ends_eV": {"r²SCAN": [0.97, 0.1]}, "top_over_the_lowest_form_eV": {"r²SCAN": 2.51}}, {"hop": 6, "between_forms": ["L", "O"], "atoms_that_move_A": [["Ti", 2.62], ["Si", 1.01], ["Si", 1.0]], "Ti_at_the_top": {"height_A": 0.88, "neighbours_A": {"Si": [2.33, 2.33, 2.44, 2.54, 2.58], "Ti": [2.72, 2.75]}, "next_atom_beyond_those_A": 2.95, "Voronoi_volume_A3": 14.8}, "top_over_its_two_ends_eV": {"r²SCAN": [1.14, 0.4]}, "top_over_the_lowest_form_eV": {"r²SCAN": 2.54}}, {"hop": 7, "between_forms": ["L", "N"], "atoms_that_move_A": [["Si", 2.0], ["Ti", 1.74], ["Si", 1.33], ["Si", 1.03]], "Si_at_the_top": {"height_A": 1.24, "neighbours_A": {"Si": [2.36, 2.49, 2.53], "Ti": [2.42, 2.48, 2.63]}, "next_atom_beyond_those_A": 2.94, "Voronoi_volume_A3": 14.4, "Bader_charge_e": -0.52}, "top_over_its_two_ends_eV": {"r²SCAN": [1.25, 0.71]}, "top_over_the_lowest_form_eV": {"r²SCAN": 2.65}}, {"hop": 8, "between_forms": ["P", "N"], "atoms_that_move_A": [["Ti", 1.68], ["Si", 1.25], ["Ti", 0.98]], "Ti_at_the_top": {"height_A": 0.77, "neighbours_A": {"Si": [2.38, 2.44, 2.56, 2.6, 2.78, 3.0], "Ti": [2.89]}, "next_atom_beyond_those_A": 3.03, "Voronoi_volume_A3": 15.6, "Bader_charge_e": 1.15, "moment_muB": 0.0}, "top_over_its_two_ends_eV": {"r²SCAN": [0.3, 0.77]}, "top_over_the_lowest_form_eV": {"r²SCAN": 2.71}}], "lowest_route_along_[1-10]": {"hops_in_a_repeat": 7, "repeat_A": {"[1-10]": 4.76, "normal to [1-10]": 0.0}, "highest_hop": 4, "migration_barrier_eV": {"r²SCAN": 1.81, "PBEsol": 1.72, "RPBE": 1.62}}, "lowest_route_along_the_normal_to_[1-10]": {"hops_in_a_repeat": 5, "repeat_A": {"[1-10]": 3.6, "normal to [1-10]": 7.52}, "highest_hop": 8, "migration_barrier_eV": {"r²SCAN": 2.71, "PBEsol": 2.41, "RPBE": 2.38}}}], "result": {"in the perfect crystal": {"migration_barrier_eV": {"r²SCAN": 1.08, "PBEsol": 1.09, "RPBE": 0.95}}, "along [1-10]": {"migration_barrier_eV": {"r²SCAN": 1.81, "PBEsol": 1.72, "RPBE": 1.62}}, "along the normal to [1-10]": {"migration_barrier_eV": {"r²SCAN": 2.71, "PBEsol": 2.41, "RPBE": 2.38}}, "segregation_energy_eV_negative_if_bound": {"r²SCAN": -2.94, "PBEsol": -2.76, "RPBE": -2.66}, "easiest_top_over_the_lowest_state_in_the_perfect_crystal_eV": {"r²SCAN": -1.13, "PBEsol": -1.03, "RPBE": -1.04}, "easiest_direction_less_the_perfect_crystal_eV": {"r²SCAN": 0.73, "PBEsol": 0.64, "RPBE": 0.67}, "agreement": "The methods agree on the sign. In r²SCAN, PBEsol and RPBE the migration barrier is higher along the boundary. They span 0.09 eV, or 12% of the largest.", "with_the_segregation_energy_counted": {"about": "That difference plus the segregation energy is the change in the activation energy of the flux that this defect carries, while it's dilute and in equilibrium with the perfect crystal. A strongly bound one soon fills its sites, and then gains less. Another defect may carry more.", "easiest_direction_less_the_perfect_crystal_eV": {"r²SCAN": -2.21, "PBEsol": -2.12, "RPBE": -1.99}, "agreement": "The methods agree on the sign. In r²SCAN, PBEsol and RPBE that flux has a lower activation energy along the boundary. They span 0.22 eV, or 10% of the largest."}, "log10_rates": {"about": "The common logarithm of (kT/h) exp(−E/kT), per second, with that migration barrier as E. The prefactor is assumed, and entropies and correlation are left out, so it may be off by a few powers of ten. It's for a defect that is already there.", "at_100_C": {"easiest direction": {"r²SCAN": -11.6, "PBEsol": -10.3, "RPBE": -9.0, "spread": 2.6}, "perfect crystal": {"r²SCAN": -1.7, "PBEsol": -1.8, "RPBE": 0.1, "spread": 1.9}}, "at_400_C": {"easiest direction": {"r²SCAN": -0.4, "PBEsol": 0.3, "RPBE": 1.0, "spread": 1.4}, "perfect crystal": {"r²SCAN": 5.1, "PBEsol": 5.0, "RPBE": 6.0, "spread": 1.0}}}}, "structures": {"of": "the Ti interstitial, at the boundary, relaxed in r²SCAN", "cell_A": [[9.5151, 0.0, 0.0], [3.6002, 7.5218, 0.0], [0.0, 0.0, 28.5201]], "boundary_at_z_A": 14.26, "symbols": "Si Si Si Si Si Si Si Si Si Si Si Si Ti Ti Ti Ti Ti Ti Ti Ti Si Si Si Si Si Si Si Si Si Si Si Si Si Si Si Si Si Si Si Si Si Si Si Si Si Si Si Si Si Si Si Si Si Si Si Si Si Si Si Si Si Si Si Si Si Si Si Si Si Si Si Si Si Si Si Si Si Si Si Si Si Si Si Si Si Si Si Si Si Si Si Si Si Si Si Si Si Si Si Si Si Si Si Si Ti Ti Ti Ti Ti Ti Ti Ti Ti Ti Ti Ti Ti Ti Ti Ti Ti Ti Ti Ti Ti Ti Ti Ti Ti Ti Ti Ti Ti Ti Ti Ti Ti Ti Ti Ti Ti Ti Ti Ti Ti", "lowest_form_A": [[0.09, 6.03, 0.62], [2.33, 2.71, 0.8], [2.41, 7.12, 0.99], [1.09, 3.11, 26.73], [-0.12, 5.99, 26.88], [1.19, 0.91, 28.02], [4.85, 6.03, 0.62], [7.09, 2.71, 0.8], [7.17, 7.12, 0.99], [5.85, 3.11, 26.73], [4.64, 5.99, 26.88], [5.94, 0.91, 28.02], [-0.02, 3.61, 1.32], [1.09, 0.76, 1.96], [3.6, 1.86, 27.32], [2.4, 4.92, 28.02], [4.74, 3.61, 1.32], [5.85, 0.76, 1.96], [8.36, 1.86, 27.32], [7.16, 4.92, 28.02], [2.35, 4.86, 2.13], [3.53, 1.88, 2.75], [0.04, 5.91, 3.01], [1.18, 3.05, 3.5], [1.14, 0.69, 4.48], [1.19, 5.27, 5.09], [3.59, 1.78, 5.24], [3.62, 6.38, 5.81], [3.54, 4.07, 6.8], [-0.02, 1.14, 7.4], [1.25, 5.16, 7.58], [2.44, 2.24, 8.17], [2.38, -0.07, 9.15], [2.42, 4.49, 9.72], [0.12, 1.0, 9.92], [0.09, 5.63, 10.41], [0.02, 3.33, 11.5], [1.29, 0.33, 12.23], [2.32, 4.44, 12.21], [3.62, 2.67, 13.21], [2.5, 6.48, 13.76], [2.71, 1.44, 15.29], [1.16, 4.89, 15.06], [-1.06, 1.49, 14.91], [1.09, 2.79, 16.43], [0.05, 5.64, 17.09], [3.68, 1.62, 17.38], [2.37, 4.5, 17.82], [2.47, 6.84, 18.84], [2.42, 2.26, 19.41], [0.0, 5.74, 19.59], [0.0, 1.13, 20.14], [0.05, 3.44, 21.15], [3.63, 6.36, 21.73], [2.37, 2.34, 21.92], [1.18, 5.24, 22.47], [1.26, 7.54, 23.46], [1.23, 2.92, 24.09], [3.57, 6.45, 24.23], [3.54, 1.82, 24.8], [3.61, 4.07, 25.84], [2.39, 7.06, 26.39], [7.11, 4.86, 2.12], [8.28, 1.88, 2.75], [4.79, 5.92, 3.0], [5.94, 3.05, 3.49], [5.9, 0.69, 4.48], [5.95, 5.28, 5.08], [8.35, 1.78, 5.25], [8.38, 6.38, 5.8], [8.32, 4.07, 6.81], [4.74, 1.15, 7.37], [6.0, 5.18, 7.55], [7.2, 2.25, 8.1], [7.12, -0.06, 9.12], [7.15, 4.55, 9.68], [4.78, 1.04, 9.9], [4.84, 5.64, 10.44], [4.93, 3.29, 11.35], [6.08, 0.39, 11.85], [7.3, 4.3, 12.13], [8.5, 1.42, 12.59], [7.1, 5.97, 13.77], [6.17, 0.54, 15.5], [5.85, 4.78, 15.22], [4.67, 0.47, 13.73], [5.96, 2.71, 16.47], [4.68, 5.71, 17.12], [8.31, 1.63, 17.33], [7.14, 4.52, 17.8], [7.2, 6.84, 18.79], [7.16, 2.25, 19.43], [4.77, 5.77, 19.6], [4.74, 1.13, 20.15], [4.81, 3.44, 21.15], [8.39, 6.35, 21.72], [7.12, 2.34, 21.92], [5.95, 5.24, 22.47], [6.02, 7.54, 23.46], [5.99, 2.92, 24.09], [8.32, 6.45, 24.23], [8.3, 1.81, 24.8], [8.37, 4.07, 25.84], [7.15, 7.06, 26.39], [2.39, 7.04, 3.66], [3.55, 4.13, 4.28], [1.2, 2.91, 6.04], [2.38, 0.01, 6.6], [3.61, 6.3, 8.34], [0.04, 3.38, 8.94], [2.45, 2.14, 10.77], [2.43, 6.76, 11.26], [0.02, 5.61, 12.94], [1.12, 2.65, 13.74], [3.53, 3.93, 15.59], [2.36, 6.8, 16.33], [1.21, 0.53, 17.98], [0.04, 3.4, 18.62], [2.41, 4.6, 20.36], [1.23, 7.51, 20.94], [0.02, 1.18, 22.68], [3.59, 4.09, 23.28], [1.24, 5.26, 24.99], [1.19, 0.71, 25.6], [7.15, 7.04, 3.65], [8.31, 4.13, 4.28], [5.95, 2.92, 6.02], [7.14, -0.0, 6.59], [8.36, 6.32, 8.33], [4.8, 3.38, 8.88], [7.21, 2.19, 10.61], [7.22, 6.74, 11.28], [4.77, 5.33, 12.91], [6.14, 2.64, 13.76], [8.31, 3.98, 15.59], [7.31, 6.8, 16.24], [5.97, 0.49, 18.03], [4.8, 3.44, 18.61], [7.16, 4.61, 20.34], [5.99, 7.52, 20.93], [4.77, 1.18, 22.68], [8.35, 4.09, 23.28], [6.0, 5.26, 24.99], [5.95, 0.71, 25.6], [1.11, -0.42, 14.91]], "top_of_the_easiest_route_A": [[0.09, 6.03, 0.62], [2.33, 2.71, 0.8], [2.41, 7.12, 0.99], [1.09, 3.11, 26.73], [-0.12, 5.99, 26.88], [1.19, 0.91, 28.02], [4.85, 6.03, 0.62], [7.09, 2.71, 0.8], [7.17, 7.12, 0.99], [5.85, 3.11, 26.73], [4.64, 5.99, 26.88], [5.94, 0.91, 28.02], [-0.02, 3.61, 1.32], [1.09, 0.76, 1.96], [3.6, 1.86, 27.32], [2.4, 4.92, 28.02], [4.74, 3.61, 1.32], [5.85, 0.76, 1.96], [8.36, 1.86, 27.32], [7.16, 4.92, 28.02], [2.36, 4.87, 2.12], [3.53, 1.89, 2.75], [0.04, 5.93, 3.0], [1.19, 3.06, 3.49], [1.15, 0.71, 4.48], [1.2, 5.3, 5.08], [3.61, 1.81, 5.25], [3.63, 6.41, 5.8], [3.58, 4.1, 6.8], [-0.0, 1.18, 7.39], [1.27, 5.21, 7.55], [2.47, 2.29, 8.12], [2.41, -0.01, 9.14], [2.42, 4.6, 9.68], [0.08, 1.07, 9.91], [0.08, 5.7, 10.45], [0.28, 3.39, 11.32], [1.17, 0.57, 12.08], [2.61, 4.44, 12.12], [3.86, 1.51, 12.63], [2.58, 6.05, 13.88], [3.92, 1.54, 14.96], [1.13, 4.75, 15.2], [2.07, 0.11, 14.51], [1.19, 2.52, 16.31], [-0.03, 5.56, 17.18], [3.45, 1.63, 17.31], [2.32, 4.42, 17.82], [2.42, 6.8, 18.85], [2.38, 2.19, 19.45], [-0.02, 5.69, 19.64], [-0.04, 1.09, 20.14], [0.04, 3.39, 21.16], [3.61, 6.32, 21.72], [2.35, 2.3, 21.93], [1.16, 5.21, 22.47], [1.25, 7.52, 23.47], [1.22, 2.9, 24.09], [3.56, 6.43, 24.23], [3.53, 1.8, 24.8], [3.61, 4.06, 25.84], [2.39, 7.06, 26.39], [7.11, 4.87, 2.12], [8.29, 1.89, 2.75], [4.8, 5.92, 3.01], [5.95, 3.07, 3.49], [5.91, 0.71, 4.48], [5.96, 5.3, 5.09], [8.37, 1.8, 5.24], [8.39, 6.42, 5.8], [8.32, 4.1, 6.8], [4.76, 1.18, 7.4], [6.01, 5.21, 7.56], [7.22, 2.28, 8.16], [7.17, -0.03, 9.15], [7.22, 4.52, 9.64], [4.9, 1.04, 9.92], [4.86, 5.73, 10.42], [4.8, 3.4, 11.48], [6.05, 0.39, 12.18], [7.08, 4.43, 12.04], [8.46, 2.88, 13.14], [7.42, 6.06, 13.84], [7.07, 1.26, 15.43], [5.85, 4.91, 15.13], [5.75, -0.64, 15.07], [5.83, 2.88, 16.48], [4.74, 5.65, 17.1], [8.48, 1.56, 17.25], [7.12, 4.48, 17.83], [7.19, 6.81, 18.84], [7.17, 2.2, 19.38], [4.75, 5.71, 19.6], [4.74, 1.1, 20.13], [4.8, 3.4, 21.16], [8.36, 6.32, 21.74], [7.1, 2.31, 21.9], [5.92, 5.21, 22.47], [6.01, 7.51, 23.47], [5.98, 2.9, 24.08], [8.32, 6.43, 24.24], [8.29, 1.8, 24.8], [8.37, 4.06, 25.84], [7.14, 7.06, 26.39], [2.4, 7.05, 3.65], [3.56, 4.15, 4.28], [1.22, 2.94, 6.02], [2.39, 0.04, 6.6], [3.64, 6.36, 8.33], [0.07, 3.43, 8.88], [2.49, 2.23, 10.66], [2.46, 6.84, 11.33], [0.14, 5.45, 12.93], [1.48, 2.76, 13.63], [3.55, 3.96, 15.63], [2.34, 6.67, 16.37], [1.18, 0.46, 17.97], [0.02, 3.36, 18.61], [2.39, 4.56, 20.36], [1.21, 7.48, 20.94], [0.0, 1.15, 22.68], [3.57, 4.07, 23.28], [1.24, 5.25, 24.99], [1.18, 0.7, 25.6], [7.16, 7.05, 3.66], [8.31, 4.15, 4.28], [5.98, 2.94, 6.03], [7.15, 0.04, 6.6], [8.4, 6.35, 8.34], [4.82, 3.43, 8.93], [7.25, 2.18, 10.74], [7.2, 6.84, 11.34], [4.89, 5.66, 12.92], [5.93, 2.74, 13.7], [8.28, 3.86, 15.57], [7.2, 6.77, 16.36], [5.94, 0.48, 17.91], [4.75, 3.38, 18.63], [7.15, 4.56, 20.36], [5.97, 7.47, 20.94], [4.76, 1.15, 22.68], [8.33, 4.07, 23.28], [6.0, 5.25, 25.0], [5.94, 0.7, 25.6], [3.43, 8.44, 14.47]]}, "notes_on_the_results": {"doubts": ["For the Ti interstitial, at the boundary: its route along [1-10] passes a form with an atom on another element's site, and such routes weren't sought systematically.", "For the Ti interstitial, at the boundary: its highest hop along [1-10] moves 4 atoms at once, by 6.3 Å in all, in a cell only 8.3 Å wide, so its barrier may depend on that width.", "For the Ti interstitial, in the perfect crystal: its route in any direction passes a form with an atom on another element's site, and such routes weren't sought systematically."]}, "run_times": ["search for forms and paths on the learned potential PET-MAD (145 atoms): 8,640 s on 16 vCPUs (AMD EPYC).", "r²SCAN relaxations of forms, paths and saddles in the DFT code, 55 runs (97 to 145 atoms): 78 to 4,083 s each on 8 vCPUs (AMD EPYC, Intel Xeon).", "search for forms and paths on the learned potential PET-MAD, 19 runs (97 to 145 atoms): 3 to 2,620 s each on 8 vCPUs (AMD EPYC).", "r²SCAN single point, with a search for lower electronic states, in the DFT code, 26 runs (145 to 385 atoms): 28 to 77 s each on one H100.", "PBEsol stresses of the perfect crystal, for its lattice, in the DFT code (6 atoms): 76 s on 16 vCPUs (AMD EPYC).", "PBEsol single point, with a search for lower electronic states, in the DFT code, 4 runs (144 to 145 atoms): 20 to 24 s each on one H100.", "RPBE stresses of the perfect crystal, for its lattice, in the DFT code (6 atoms): 59 s on 16 vCPUs (AMD EPYC).", "RPBE single point, with a search for lower electronic states, in the DFT code, 4 runs (144 to 145 atoms): 17 to 26 s each on one H100.", "r²SCAN single point, with a search for lower electronic states, in the DFT code (144 atoms): 26 s on one H200.", "r²SCAN single point, with a search for lower electronic states, in the DFT code, 12 runs (96 to 97 atoms): 224 to 751 s each on 8 vCPUs (AMD EPYC, Intel Xeon).", "PBEsol single point, with a search for lower electronic states, in the DFT code, 4 runs (96 to 97 atoms): 115 to 339 s each on 8 vCPUs (AMD EPYC, Intel Xeon).", "RPBE single point, with a search for lower electronic states, in the DFT code, 4 runs (96 to 97 atoms): 99 to 324 s each on 8 vCPUs (AMD EPYC, Intel Xeon).", "r²SCAN relaxation (97 atoms): 70 s on 8 vCPUs (AMD EPYC).", "r²SCAN relaxation (385 atoms): 18 s on one H100."]}